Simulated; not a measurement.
{"material": "C2/m NbSb₂(20-1) on Ia-3 Gd₂O₃(110)", "family": "metals on semiconductors and insulators", "design": {"substrate": "Gd2O3", "film": "NbSb2", "fit": 1}, "method": "One abrupt interface between two stoichiometric slabs in vacuum, at 0 K, with the film strained to the substrate. Indices are on the axes of each space group's standard setting. Each crystal was relaxed beforehand in r²SCAN+rVV10 in VASP. The learned potential PET-MAD ranked its faces and endings, and with D3 chose the arrangement, and but for magnetic metals and some other magnets set the film's thinning and inner displacements and each slab's far face, which DFT holds as they are. r²SCAN+rVV10 in our DFT code (PAW, 480 eV, dipole correction) relaxed up to 6 Å on each side of the interface, and the same atoms of each slab alone, for up to three pairs of endings. The values are those of the pair with the highest work of separation less the cost of its two cuts, which is the potential's less what the bare slabs gain in DFT. Band edges are those of the unstrained bulk crystals in HSE06, plus any spin–orbit shift from r²SCAN in VASP, lined up by the atoms' potentials in each slab's middle, and followed to the interface along any field there.", "check_against_measurements": {"summary": "The barriers were compared with published measurements on 249 pairs, whatever face was measured and with a pair's two barriers related by its measured gap, and were 0.45 eV off for electrons and 0.53 for holes (root mean square), with the largest misses on wide gaps. Their differences between two substrates under one metal beat predicting none, though for electrons only narrowly without the gaps of over 5 eV, but those between two metals on one substrate didn't: they were 0.44 eV off against 0.38, though 70% of those measured at 0.2 eV or more had the right sign. The works were compared with those of 62 pairs, mostly from liquid drops on ceramics or glass and then raised by 28% (the median by which the solid metals' calculated surface energies exceed their liquids' measured surface tensions), and were 0.76 J/m² too high on average, most of all on nitrides, SiC and diamond, and their differences were worse than predicting none (1.04 against 0.54 J/m²). The dipole is unchecked. Where two metals' barriers were calculated to differ by 0.65 eV or more, the measured difference was typically a third of that, so a ranking of metals is the calculation's, and may not hold in real contacts. The 25 electron barriers that were calculated at 0.6 eV or less, with 1.5 eV or more for holes, were 0.5 eV too low on average. About a fifth of the library was added after this comparison: most of its magnets, ordered alloys and semimetals, every crystal of over 24 atoms, and those with Pr, Nd or a noble gas. Eleven electron barriers with those metals, seven of them Cr's, were then 0.77 eV off, or 0.43 without Cr on BN, which was 2.2 eV too low. Three more were stopped unfinished.", "properties": {"electron barrier": {"bar": "missed, with an error in a change of substrate of 0.63 eV, against a bar of 0.40 and 1.31 for predicting no change", "least_change_taken_as_resolved": "0.65 eV"}, "hole barrier": {"bar": "missed, with an error in a change of substrate of 0.80 eV, against a bar of 0.40 and 1.71 for predicting no change", "least_change_taken_as_resolved": "0.8 eV"}}, "failed": {"a barrier's change between two metals on one substrate": "an error of 0.44 eV, against a bar of 0.40 and 0.38 for predicting no change", "work of separation": "an error in a change of 1.04 J/m², against a bar of 0.45 and 0.54 for predicting no change"}}, "known_limit": "Against measurements of liquid metals on crystals with a gap, this method's works of separation did worse than predicting no change. They are those of ideal, clean faces, and can be many times the measured ones, above all on diamond, SiC and nitrides. Where our DFT code holds a lanthanide's 4f shell in the core, it uses pslibrary's PAW files with an added f projector. That projector was set by agreement with VASP, so a repeat in VASP isn't wholly independent.", "warnings": ["The 4f electrons of Gd are held in the core, as for a trivalent atom, by pslibrary's PAW files with an added f projector that was set by agreement with VASP.", "Only those faces of Gd₂O₃ that have small cells were tried, so it may have one of lower energy.", "Nothing tests how far the two crystals would react in time, or whether this interface could be grown. Other faces, endings or oxygen contents can give very different values."], "caution": "Some of these results are doubtful; see the notes after them.", "substrate": {"formula": "Gd2O3", "space_group": "Ia-3", "lattice_lengths_A": [10.717, 10.717, 10.717], "face": "(110)", "cells_in_the_ending": 1, "outer_planes_before_relaxing": "GdO₃, Gd₃O₂ at 0.4 Å, O at 0.6 Å, Gd₃O₃ at 2.1 Å", "on_the_relaxed_bare_face": "each element's outermost atom lies at a depth of 0.0 Å for O and 0.2 Å for Gd", "hse06_gap_eV": 5.39, "r2scan_rvv10_gap_without_spin_orbit_coupling_eV": 4.34, "spin_orbit_coupling_included": true, "bare_ionisation_energy_eV": 5.9, "bare_electron_affinity_eV": 0.5}, "film": {"formula": "NbSb2", "space_group": "C2/m", "lattice_lengths_A": [10.262, 3.658, 8.371], "face": "(20-1)", "cells_in_the_ending": 1, "outer_planes_before_relaxing": "Sb, Sb at 0.3 Å, Nb at 1.0 Å, Nb at 2.1 Å", "on_the_relaxed_bare_face": "each element's outermost atom lies at a depth of 0.0 Å for Sb and 1.0 Å for Nb", "note": "The lattice lengths are the unstrained crystal's, and the bare levels the strained film's.", "bare_work_function_eV": 4.81}, "fit": "3 cells of NbSb₂(20-1) on 1 of Gd₂O₃(110), with [1-32] along [1-1-1], in 81.2 Å² and 154 atoms; the film is strained by +3.7% and −2.3% in the plane and −0.1% along its normal", "values": {"electron_barrier_eV": 2.31, "hole_barrier_eV": 3.08, "work_of_separation_J_per_m2": 0.77, "shortest_distance_across_A": 2.08, "interface_dipole_eV": 2.0}, "standard_errors": {}, "definitions": {"electron_barrier_eV": "The substrate's conduction edge less the Fermi level.", "hole_barrier_eV": "The Fermi level less the substrate's valence edge.", "work_of_separation_J_per_m2": "The energy to part the interface into two relaxed slabs, with the film still strained.", "shortest_distance_across_A": "The shortest distance between an atom of the substrate and one of the film.", "interface_dipole_eV": "How far joining raises the film's levels against the substrate's, from where a common vacuum level puts them."}, "search": ["the learned potential PET-MAD, with D3's dispersion, relaxed 32 placings of 2 pairs of endings, and has a work of separation of 0.89 J/m² for this one", "Gd₂O₃ ends, before relaxing and in one cell of its face, in GdO₃, Gd₃O₂ at 0.4 Å, O at 0.6 Å, Gd₃O₃ at 2.1 Å", "NbSb₂ ends, before relaxing and in one cell of its face, in Sb, Sb at 0.3 Å, Nb at 1.0 Å, Nb at 2.1 Å", "the potential has no spin, and was given Y in place of Gd"], "other_endings": ["in the same DFT with Gd₂O₃ ending in Gd₃O₃, GdO₃ at 0.4 Å, GdO₃ at 1.9 Å, Gd₃O₂ at 2.2 Å, which ranks 0.05 J/m² behind: electron barrier 2.35 eV, hole barrier 3.04 eV, dipole +2.16 eV and work of separation 0.73 J/m², with a bare ionisation energy of 5.69 eV for Gd₂O₃ and Sb–O nearest across (its joined cell's furthest atom, of O, moved 0.45 Å)"], "bonding": "shortest distance across 2.08 Å (Sb–O, the film's atom first); contacts within 1.17 times their covalent radii and 0.7 Å of both atoms' shortest: Sb–O 2.5 per nm² at 2.08–2.17 Å, Sb–Gd 7.4 per nm² at 3.18–3.62 Å, Nb–Gd 2.5 per nm² at 3.59–3.83 Å", "structure": {"cell_A": [[9.281, 0.0, 0.0], [-3.094, 8.75, 0.0], [0.0, 0.0, 46.08]], "symbols": "Gd O O O Gd Gd O O O Gd O Gd O O Gd Gd O O Gd O Gd O O O Gd Gd O O O Gd O Gd O O Gd Gd O O Gd O Gd O O O Gd Gd O O O Gd O Gd O O Gd Gd O O Gd O Gd O O O Gd Gd O O O Gd O Gd O O Gd Gd O O Gd O Gd O O O Gd Gd O O O Gd O Gd O O Gd Gd O O Gd O Sb Sb Nb Nb Sb Sb Sb Sb Nb Nb Sb Sb Sb Sb Nb Nb Sb Sb Sb Sb Nb Nb Sb Sb Sb Sb Nb Nb Sb Sb Sb Sb Nb Nb Sb Sb Sb Sb Nb Nb Sb Sb Sb Sb Nb Nb Sb Sb Sb Sb Nb Nb Sb Sb", "substrate_atoms": 100, "positions_from_the_learned_potential_A": [[1.77, 5.19, 6.92], [5.5, 8.12, 6.88], [5.23, 0.87, 6.84], [3.97, 5.2, 6.96], [4.45, 2.97, 7.11], [-1.78, 7.34, 7.11], [6.57, 3.3, 7.25], [2.1, 3.13, 7.19], [-0.42, 5.6, 7.07], [7.39, 1.2, 7.27], [-0.76, 8.65, 8.44], [4.45, 6.7, 8.46], [2.08, 6.52, 8.58], [-0.49, 2.3, 8.73], [-1.51, 4.33, 8.7], [1.52, 8.74, 8.76], [6.69, 6.4, 8.87], [4.06, 2.18, 9.11], [1.71, 2.02, 9.04], [6.86, 0.11, 9.11], [-1.33, 7.49, 10.47], [6.68, 3.29, 10.51], [4.11, 5.67, 10.48], [-0.48, 5.33, 10.6], [1.74, 5.74, 10.68], [7.92, 1.39, 10.67], [2.07, 3.52, 10.74], [0.83, 7.92, 10.83], [0.86, 0.79, 10.84], [4.46, 3.44, 10.9], [3.95, 8.74, 12.19], [7.54, 4.51, 12.27], [-2.35, 6.8, 12.29], [3.83, 1.87, 12.42], [4.64, 6.56, 12.51], [1.55, 2.19, 12.51], [-0.74, 2.5, 12.61], [2.35, 6.32, 12.74], [1.74, 8.61, 12.75], [5.33, 4.38, 12.83], [7.93, 0.96, 14.17], [2.24, 3.55, 14.24], [-0.86, 5.19, 14.25], [1.01, 0.88, 14.33], [-1.74, 7.38, 14.41], [4.45, 3.01, 14.41], [0.49, 7.81, 14.48], [5.18, 7.49, 14.56], [5.7, 1.11, 14.57], [1.35, 5.61, 14.64], [5.45, 4.3, 15.98], [1.35, 2.32, 16.06], [8.27, 2.14, 16.08], [2.6, 6.7, 16.21], [4.64, 0.0, 16.3], [-1.55, 4.38, 16.3], [3.58, 2.05, 16.39], [-2.08, 6.61, 16.53], [4.83, 6.43, 16.54], [0.74, 4.45, 16.62], [4.83, 3.14, 17.96], [0.49, 7.64, 18.03], [1.01, 1.26, 18.04], [5.7, 0.94, 18.12], [7.93, 1.37, 18.19], [1.74, 5.74, 18.19], [5.18, 7.87, 18.27], [7.04, 3.56, 18.35], [3.95, 5.2, 18.36], [-1.74, 7.79, 18.43], [0.84, 4.38, 19.74], [4.42, 0.13, 19.83], [3.81, 2.4, 19.81], [6.93, 6.24, 20.01], [1.55, 2.18, 20.03], [4.65, 6.56, 20.02], [2.38, 6.91, 20.08], [8.55, 1.95, 20.26], [-1.34, 4.24, 20.26], [-0.9, 8.73, 20.38], [1.75, 5.38, 21.64], [5.32, 7.89, 21.82], [5.3, 0.9, 21.82], [4.08, 5.26, 21.81], [4.45, 3.06, 21.91], [-1.73, 7.37, 22.0], [6.68, 3.43, 21.99], [2.14, 3.15, 22.01], [-0.5, 5.45, 22.15], [7.55, 1.22, 22.12], [2.42, 0.05, 23.28], [4.34, 6.74, 23.47], [2.14, 6.88, 23.12], [-0.39, 2.34, 23.37], [-1.48, 4.25, 23.68], [4.6, 0.06, 23.76], [6.46, 6.08, 23.95], [4.03, 2.42, 24.05], [1.7, 2.03, 23.79], [7.0, 0.15, 24.13], [0.8, 3.32, 39.24], [4.2, 0.92, 39.01], [3.5, 3.61, 38.15], [3.06, 8.29, 37.1], [5.43, 2.24, 36.55], [1.7, 2.69, 36.15], [1.15, 5.27, 34.18], [4.65, 2.79, 33.87], [1.87, 2.57, 33.23], [6.59, 1.42, 32.08], [3.8, 1.2, 31.45], [2.15, 4.56, 31.13], [6.76, 1.31, 29.19], [3.01, 1.79, 28.78], [2.31, 4.46, 28.22], [4.92, 0.34, 27.29], [4.33, 2.95, 26.15], [0.51, 3.65, 26.15], [2.86, 6.24, 39.24], [6.27, 3.84, 39.01], [5.56, 6.53, 38.15], [8.22, 2.46, 37.1], [-1.78, 5.15, 36.55], [3.76, 5.61, 36.15], [3.21, 8.18, 34.18], [6.72, 5.71, 33.87], [3.93, 5.49, 33.23], [-0.63, 4.34, 32.08], [5.86, 4.12, 31.45], [4.21, 7.48, 31.13], [-0.46, 4.21, 29.2], [5.09, 4.66, 28.74], [4.37, 7.38, 28.14], [7.03, 3.31, 27.13], [6.41, 5.99, 26.2], [2.5, 6.45, 26.14], [8.02, 0.41, 39.24], [-0.95, 6.76, 39.01], [1.43, 0.69, 38.15], [1.0, 5.37, 37.1], [0.28, 8.07, 36.55], [5.82, 8.52, 36.15], [8.37, 2.35, 34.18], [-0.5, 8.63, 33.87], [5.99, 8.41, 33.23], [1.43, 7.26, 32.08], [-1.36, 7.03, 31.45], [0.08, 1.65, 31.13], [1.62, 7.11, 29.24], [-2.16, 7.58, 28.79], [0.23, 1.54, 28.17], [-0.18, 6.22, 27.22], [2.22, 0.08, 26.38], [7.44, 0.72, 26.1]], "relaxed_positions_A": [[1.77, 5.19, 6.92], [5.5, 8.12, 6.88], [5.23, 0.87, 6.84], [3.97, 5.2, 6.96], [4.45, 2.97, 7.11], [-1.78, 7.34, 7.11], [6.57, 3.3, 7.25], [2.1, 3.13, 7.19], [-0.42, 5.6, 7.07], [7.39, 1.2, 7.27], [-0.76, 8.65, 8.44], [4.45, 6.7, 8.46], [2.08, 6.52, 8.58], [-0.49, 2.3, 8.73], [-1.51, 4.33, 8.7], [1.52, 8.74, 8.76], [6.69, 6.4, 8.87], [4.06, 2.18, 9.11], [1.71, 2.02, 9.04], [6.86, 0.11, 9.11], [-1.33, 7.49, 10.47], [6.68, 3.29, 10.51], [4.11, 5.67, 10.48], [-0.48, 5.33, 10.6], [1.74, 5.74, 10.68], [7.92, 1.39, 10.67], [2.07, 3.52, 10.74], [0.83, 7.92, 10.83], [0.86, 0.79, 10.84], [4.46, 3.44, 10.9], [3.95, 8.74, 12.19], [7.54, 4.51, 12.27], [-2.35, 6.8, 12.29], [3.83, 1.87, 12.42], [4.64, 6.56, 12.51], [1.55, 2.19, 12.51], [-0.74, 2.5, 12.61], [2.35, 6.32, 12.74], [1.74, 8.61, 12.75], [5.33, 4.38, 12.83], [7.93, 0.96, 14.17], [2.24, 3.55, 14.24], [-0.86, 5.19, 14.25], [1.01, 0.88, 14.33], [-1.74, 7.38, 14.41], [4.45, 3.01, 14.41], [0.49, 7.81, 14.48], [5.18, 7.49, 14.56], [5.7, 1.11, 14.57], [1.35, 5.61, 14.64], [5.45, 4.3, 15.98], [1.35, 2.32, 16.06], [8.27, 2.14, 16.08], [2.6, 6.7, 16.21], [4.64, 0.0, 16.3], [-1.55, 4.38, 16.3], [3.58, 2.05, 16.39], [-2.08, 6.61, 16.53], [4.83, 6.43, 16.54], [0.74, 4.45, 16.62], [4.83, 3.14, 17.96], [0.49, 7.64, 18.03], [1.01, 1.26, 18.04], [5.7, 0.94, 18.12], [7.93, 1.37, 18.19], [1.74, 5.74, 18.19], [5.18, 7.87, 18.27], [7.04, 3.56, 18.35], [3.95, 5.2, 18.36], [-1.74, 7.79, 18.43], [0.84, 4.37, 19.76], [4.43, 0.14, 19.88], [3.84, 2.43, 19.88], [6.94, 6.26, 20.03], [1.55, 2.17, 20.09], [4.65, 6.56, 20.08], [2.38, 6.9, 20.13], [8.53, 1.94, 20.3], [-1.35, 4.23, 20.31], [-0.88, 8.74, 20.4], [1.76, 5.38, 21.71], [5.29, 7.9, 21.89], [5.29, 0.88, 21.93], [4.1, 5.26, 21.88], [4.45, 3.06, 22.0], [-1.74, 7.36, 22.08], [6.69, 3.44, 22.07], [2.14, 3.14, 22.12], [-0.48, 5.44, 22.19], [7.55, 1.22, 22.21], [2.43, 0.1, 23.36], [4.41, 6.72, 23.6], [2.15, 6.86, 23.25], [-0.38, 2.35, 23.47], [-1.49, 4.32, 23.77], [4.61, 0.05, 23.9], [6.55, 6.17, 23.85], [4.07, 2.49, 24.23], [1.71, 2.06, 23.96], [7.05, 0.14, 24.32], [0.67, 3.3, 39.49], [4.08, 0.9, 39.27], [3.37, 3.59, 38.4], [2.93, 8.27, 37.36], [5.31, 2.22, 36.81], [1.57, 2.67, 36.4], [1.02, 5.25, 34.44], [4.53, 2.78, 34.12], [1.74, 2.55, 33.49], [6.46, 1.4, 32.34], [3.67, 1.18, 31.71], [2.02, 4.54, 31.39], [6.67, 1.27, 29.4], [2.88, 1.75, 29.0], [2.2, 4.42, 28.42], [4.81, 0.32, 27.47], [4.25, 2.93, 26.35], [0.36, 3.63, 26.38], [2.73, 6.22, 39.49], [6.14, 3.82, 39.27], [5.43, 6.51, 38.4], [8.09, 2.44, 37.36], [-1.91, 5.13, 36.81], [3.64, 5.59, 36.4], [3.08, 8.16, 34.44], [6.59, 5.69, 34.12], [3.81, 5.47, 33.49], [-0.76, 4.32, 32.34], [5.73, 4.1, 31.71], [4.08, 7.46, 31.39], [-0.55, 4.16, 29.44], [4.97, 4.64, 28.97], [4.25, 7.35, 28.37], [6.92, 3.29, 27.36], [6.31, 5.92, 26.51], [2.37, 6.45, 26.37], [7.89, 0.39, 39.49], [-1.08, 6.74, 39.27], [1.31, 0.67, 38.4], [0.87, 5.35, 37.36], [0.15, 8.05, 36.81], [5.7, 8.5, 36.4], [8.24, 2.33, 34.44], [-0.63, 8.61, 34.12], [5.87, 8.39, 33.49], [1.3, 7.24, 32.34], [-1.49, 7.01, 31.71], [-0.04, 1.63, 31.39], [1.53, 7.07, 29.46], [-2.27, 7.58, 29.01], [0.11, 1.52, 28.35], [-0.29, 6.19, 27.45], [2.16, 0.03, 26.56], [7.34, 0.69, 26.3]], "largest_force_eV_per_A": 0.065}, "notes_on_the_results": {"warnings": ["NbSb₂ has few states at its Fermi level, which its faces, strain or doping can therefore move, and it's calculated without spin–orbit coupling."]}, "run_times": ["structure search with the learned potential PET-MAD and D3 (154 atoms): 225 s on 16 vCPUs (Intel Xeon).", "r²SCAN+rVV10 potentials and edges of a bulk crystal in our DFT code (40 atoms): 15 s on 16 vCPUs (AMD EPYC).", "HSE06 band edges of a bulk crystal in our DFT code (40 atoms): 206 s on 60 vCPUs (AMD EPYC).", "r²SCAN+rVV10 relaxation of a slab in our DFT code, 6 runs (100 to 154 atoms): 301 to 3,854 s each on 16 vCPUs (AMD EPYC, Intel Xeon).", "r²SCAN+rVV10 single point of a slab in our DFT code, 2 runs (154 atoms): 1,328 to 2,336 s each on 60 vCPUs (AMD EPYC).", "r²SCAN+rVV10 single point of a slab in our DFT code, 2 runs (100 atoms): 948 to 997 s each on 16 vCPUs (AMD EPYC).", "r²SCAN+rVV10 relaxation of a slab in our DFT code (54 atoms): 119 s on 16 vCPUs (AMD EPYC).", "r²SCAN+rVV10 single point of a slab in our DFT code (54 atoms): 163 s on 16 vCPUs (Intel Xeon)."]}